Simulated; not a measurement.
{"formula": "Li3CmSe3", "space_group": "R-3", "property": "Bader charges", "method": {"name": "r²SCAN, with Bader's analysis of the density", "program": "our DFT code", "known_error": "In our tests on over 100 crystals, our DFT code's and VASP's mean charges of an element differed by 0.01 e in the median, and by about 0.3 e at most, in perchlorates, where our DFT code's match a calculation with all the electrons."}, "notes": ["A Bader charge is not an oxidation state: in a salt it's usually smaller, and in an alloy it also counts how the atoms share the space.", "Our own script averages the atoms' charges, and gives any maximum of the density on a bond between two like atoms of a non-metal or metalloid to those atoms.", "The values leave out spin–orbit coupling.", "The remaining notes are on the crystal's structure and ground state.", "Nearly all the compounds of Cm from which the hull is built are copies of like elements' compounds, so a missing competing phase is likelier than usual.", "The gap in r²SCAN is typically 20 to 30% too narrow, by our tests.", "With spin–orbit coupling a gap in r²SCAN is usually too narrow, so it needn't be nearer the real one than the gap without.", "r²SCAN can choose the wrong magnetic order, or give one to a crystal that really has none."], "structure": {"cell": {"a": 7.365, "c": 20.46}, "sites": [["Li", "18f", 0.0088, 0.3091, 0.122], ["Cm", "6c", 0, 0, 0.3338], ["Se", "18f", 0.0039, 0.3613, 0.9159]], "relaxed_in": "r²SCAN", "starting_structure": "a guess, made by putting other elements into another crystal's structure, with its cell estimated from like compounds, by learned potentials and a fit to DFT's volumes"}, "values": {"mean_charges_e": {"Li": 0.88, "Cm": 1.78, "Se": -1.47}, "mean_basin_volumes_Å3": {"Li": 3.9, "Cm": 20.6, "Se": 42.3}}, "ground_state": {"method": "r²SCAN", "program": "our DFT code", "energy_above_hull_meV_per_atom": 15, "magnetic_order": "antiferromagnetic"}, "run_times": {"this_property": ["Our DFT code, r²SCAN single point with Bader charges (14 atoms, 5×5×5 k-mesh, spin-polarised): 83 s on 16 vCPUs (Intel Xeon)."]}}